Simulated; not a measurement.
{"material": "P4₂/nmc HfO₂(100) on Fm-3m K₂Pt(111)", "family": "junctions of semiconductors and insulators", "design": {"substrate": "K2Pt", "film": "HfO2 P4_2/nmc", "fit": 1}, "method": "One abrupt interface between two stoichiometric slabs in vacuum, at 0 K, with the film strained to the substrate. Indices are on the axes of each space group's standard setting. Each crystal was relaxed beforehand in r²SCAN+rVV10 in VASP. The learned potential PET-MAD ranked its faces and endings, and with D3 chose the arrangement, and but for magnetic metals and some other magnets set the film's thinning and inner displacements and each slab's far face, which DFT holds as they are. r²SCAN+rVV10 in our DFT code (PAW, 480 eV, dipole correction) relaxed up to 6 Å on each side of the interface, and the same atoms of each slab alone, for up to three pairs of endings. The values are those of the pair with the highest work of separation less the cost of its two cuts, which is the potential's less what the bare slabs gain in DFT. Band edges are those of the unstrained bulk crystals in HSE06, plus any spin–orbit shift from r²SCAN in VASP, lined up by the atoms' potentials in each slab's middle, and followed to the interface along any field there.", "check_against_measurements": {"summary": "The valence offsets were compared with published measurements on 103 pairs, whatever face was measured, and the conduction offsets on 40, many of them derived from measured gaps. They were 0.91 and 0.93 eV off (root mean square). Half of the valence offsets were within 0.38 eV, but 19 missed by over 1 eV, and the worst by 3.9 eV. Sorted afterwards, those with a face that is said to be made neutral by a partly filled plane, or with a warning of a field, did no better than predicting no change, and those with a gap of over 6 eV were about 1.2 eV off. The work and the dipole are unchecked. About a fifth of the library was added after this comparison: most of its magnets, ordered alloys and semimetals, every crystal of over 24 atoms, and those with Pr, Nd or a noble gas.", "properties": {"valence offset": {"bar": "missed, with a mean error in a change of 0.92 eV, against a bar of 0.35 and 1.76 for predicting no change", "least_change_taken_as_resolved": "0.95 eV"}, "conduction offset": {"bar": "missed, with a mean error in a change of 0.70 eV, against a bar of 0.35 and 1.42 for predicting no change", "least_change_taken_as_resolved": "0.95 eV"}}}, "known_limit": "Our DFT code often warns that a k-mesh, which is shifted off Γ, lacks the crystal's symmetry. For 107 bulk crystals with that warning, the HSE06 gaps were within 0.1 eV of VASP's. Its effect on the slabs is untested.", "warnings": ["Nothing tests how far the two crystals would react in time, or whether this interface could be grown. Other faces, endings or oxygen contents can give very different values."], "caution": "Some of these results are doubtful; see the notes after them.", "substrate": {"formula": "K2Pt", "space_group": "Fm-3m", "lattice_lengths_A": [7.495, 7.495, 7.495], "face": "(111)", "cells_in_the_ending": 1, "outer_planes_before_relaxing": "K, Pt at 1.1 Å, K at 2.2 Å", "on_the_relaxed_bare_face": "each element's outermost atom lies at a depth of 0.0 Å for K and 1.1 Å for Pt", "hse06_gap_eV": 1.82, "r2scan_rvv10_gap_without_spin_orbit_coupling_eV": 1.55, "spin_orbit_coupling_included": true, "bare_ionisation_energy_eV": 3.04, "bare_electron_affinity_eV": 1.22}, "film": {"formula": "HfO2", "space_group": "P4_2/nmc", "lattice_lengths_A": [3.564, 3.564, 5.152], "face": "(100)", "cells_in_the_ending": 1, "outer_planes_before_relaxing": "HfO₂, HfO₂ at 1.8 Å", "on_the_relaxed_bare_face": "each element's outermost atom lies at a depth of 0.0 Å for O and 0.3 Å for Hf", "note": "The lattice lengths are the unstrained crystal's, and the bare levels the strained film's.", "hse06_gap_eV": 6.3, "r2scan_rvv10_gap_without_spin_orbit_coupling_eV": 5.16, "spin_orbit_coupling_included": true, "bare_ionisation_energy_eV": 7.16, "bare_electron_affinity_eV": 0.85}, "fit": "5 cells of HfO₂(100) on 4 of K₂Pt(111), with [001] along [10-1], in 97.3 Å² and 237 atoms; the film is strained by +3.0% and +2.9% in the plane and −2.1% along its normal", "values": {"valence_offset_eV": -2.21, "conduction_offset_eV": 2.27, "work_of_separation_J_per_m2": 0.97, "shortest_distance_across_A": 2.49, "interface_dipole_eV": 1.91, "alignment": "straddling (type I), with the lower conduction edge in K₂Pt and the higher valence edge in K₂Pt"}, "standard_errors": {}, "definitions": {"valence_offset_eV": "The film's valence edge less the substrate's.", "conduction_offset_eV": "The film's conduction edge less the substrate's.", "work_of_separation_J_per_m2": "The energy to part the interface into two relaxed slabs, with the film still strained.", "shortest_distance_across_A": "The shortest distance between an atom of the substrate and one of the film.", "interface_dipole_eV": "How far joining raises the film's levels against the substrate's, from where a common vacuum level puts them."}, "search": ["the learned potential PET-MAD, with D3's dispersion, relaxed 32 placings, and has a work of separation of 0.97 J/m² for this one", "K₂Pt ends, before relaxing and in one cell of its face, in K, Pt at 1.1 Å, K at 2.2 Å", "HfO₂ ends, before relaxing and in one cell of its face, in HfO₂, HfO₂ at 1.8 Å"], "other_endings": [], "bonding": "shortest distance across 2.49 Å (O–K, the film's atom first); contacts within 1.17 times their covalent radii and 0.7 Å of both atoms' shortest: O–K 12.3 per nm² at 2.49–3.08 Å, Hf–Pt 4.1 per nm² at 2.79–2.85 Å, Hf–K 2.1 per nm² at 3.13–4.11 Å", "structure": {"cell_A": [[5.3, 0.0, 0.0], [0.0, 18.359, 0.0], [0.0, 0.0, 56.0]], "symbols": "K Pt K K Pt K K Pt K K Pt K K Pt K K Pt K K Pt K K Pt K K Pt K K Pt K K Pt K K Pt K K Pt K K Pt K K Pt K K Pt K K Pt K K Pt K K Pt K K Pt K K Pt K K Pt K K Pt K K Pt K Hf O O Hf O O Hf O O Hf O O Hf O O Hf O O Hf O O Hf O O Hf O O Hf O O Hf O O Hf O O Hf O O Hf O O Hf O O Hf O O Hf O O Hf O O Hf O O Hf O O Hf O O Hf O O Hf O O Hf O O Hf O O Hf O O Hf O O Hf O O Hf O O Hf O O Hf O O Hf O O Hf O O Hf O O Hf O O Hf O O Hf O O Hf O O Hf O O Hf O O Hf O O Hf O O Hf O O Hf O O Hf O O Hf O O Hf O O Hf O O Hf O O Hf O O Hf O O Hf O O Hf O O Hf O O Hf O O", "substrate_atoms": 72, "positions_from_the_learned_potential_A": [[0.01, 0.01, 6.54], [2.66, 1.54, 7.7], [0.01, 3.07, 8.78], [2.65, 1.53, 10.93], [0.0, 3.06, 12.0], [0.0, 0.0, 13.08], [0.0, 3.06, 15.24], [0.0, 0.0, 16.33], [2.65, 1.53, 17.41], [0.0, 0.0, 19.57], [2.65, 1.53, 20.65], [0.0, 3.06, 21.74], [2.65, 1.53, 23.9], [0.0, 3.06, 24.98], [0.09, 0.0, 26.09], [0.23, 3.05, 28.41], [0.66, 18.22, 29.36], [3.26, 1.4, 29.53], [2.66, 4.6, 6.54], [0.01, 6.13, 7.7], [2.66, 7.66, 8.78], [0.0, 6.12, 10.93], [2.65, 7.65, 12.0], [2.65, 4.59, 13.08], [2.65, 7.65, 15.24], [2.65, 4.59, 16.33], [5.3, 6.12, 17.41], [2.65, 4.59, 19.57], [0.0, 6.12, 20.65], [2.65, 7.65, 21.74], [0.0, 6.12, 23.9], [2.65, 7.65, 24.98], [2.69, 4.57, 26.05], [2.58, 7.8, 28.24], [2.7, 4.54, 29.25], [5.2, 6.14, 30.1], [0.01, 9.19, 6.54], [2.66, 10.72, 7.7], [0.01, 12.25, 8.78], [2.65, 10.71, 10.93], [0.0, 12.24, 12.0], [0.0, 9.18, 13.08], [0.0, 12.24, 15.24], [0.0, 9.18, 16.33], [2.65, 10.71, 17.41], [0.0, 9.18, 19.57], [2.65, 10.71, 20.65], [0.0, 12.24, 21.74], [2.65, 10.71, 23.9], [0.0, 12.24, 24.98], [0.03, 9.29, 26.01], [4.99, 12.44, 28.05], [2.29, 10.96, 29.09], [4.91, 10.14, 30.19], [2.66, 13.78, 6.54], [0.01, 15.31, 7.7], [2.66, 16.84, 8.78], [0.0, 15.3, 10.93], [2.65, 16.83, 12.0], [2.65, 13.77, 13.08], [2.65, 16.83, 15.24], [2.65, 13.77, 16.33], [5.3, 15.3, 17.41], [2.65, 13.77, 19.57], [0.0, 15.3, 20.65], [2.65, 16.83, 21.74], [0.0, 15.3, 23.9], [2.65, 16.83, 24.98], [2.55, 13.7, 26.01], [2.77, 16.54, 28.11], [2.28, 13.6, 29.27], [4.9, 15.21, 29.82], [2.04, 3.41, 49.14], [0.93, 5.24, 49.46], [3.37, 5.24, 49.41], [4.76, 5.24, 47.94], [0.62, 3.41, 47.68], [3.34, 3.4, 47.63], [2.5, 3.41, 45.74], [1.62, 5.24, 45.72], [4.25, 5.24, 45.9], [5.27, 5.24, 44.11], [0.95, 3.41, 44.11], [3.61, 3.41, 44.11], [2.57, 3.4, 42.36], [1.59, 5.24, 42.36], [4.22, 5.23, 42.36], [5.27, 5.24, 40.62], [0.95, 3.41, 40.62], [3.61, 3.41, 40.62], [2.57, 3.4, 38.87], [1.59, 5.24, 38.87], [4.22, 5.23, 38.87], [5.27, 5.24, 37.12], [0.95, 3.41, 37.13], [3.61, 3.41, 37.12], [2.53, 3.28, 35.44], [1.57, 5.17, 35.42], [4.24, 5.37, 35.39], [5.22, 5.24, 33.6], [1.03, 3.46, 33.6], [3.68, 3.46, 33.77], [2.6, 3.58, 32.04], [1.38, 5.36, 31.94], [3.88, 5.39, 32.1], [2.04, 7.08, 49.14], [0.93, 8.92, 49.46], [3.37, 8.91, 49.41], [4.76, 8.91, 47.94], [0.62, 7.08, 47.68], [3.34, 7.08, 47.63], [2.5, 7.08, 45.74], [1.62, 8.92, 45.72], [4.25, 8.91, 45.9], [5.27, 8.91, 44.11], [0.95, 7.08, 44.11], [3.61, 7.08, 44.11], [2.57, 7.08, 42.36], [1.59, 8.91, 42.36], [4.22, 8.91, 42.36], [5.27, 8.91, 40.62], [0.95, 7.08, 40.62], [3.61, 7.08, 40.62], [2.57, 7.08, 38.87], [1.59, 8.91, 38.87], [4.22, 8.91, 38.87], [5.27, 8.91, 37.12], [0.95, 7.08, 37.13], [3.61, 7.08, 37.12], [2.46, 7.0, 35.52], [1.69, 8.91, 35.5], [4.38, 9.18, 35.34], [5.05, 8.86, 33.41], [0.88, 7.12, 33.72], [3.53, 7.34, 33.86], [2.5, 7.13, 32.23], [1.45, 8.92, 31.86], [4.1, 8.28, 31.62], [2.04, 10.75, 49.14], [0.93, 12.59, 49.46], [3.37, 12.58, 49.41], [4.76, 12.59, 47.94], [0.62, 10.75, 47.68], [3.34, 10.75, 47.63], [2.5, 10.76, 45.74], [1.62, 12.59, 45.72], [4.25, 12.58, 45.9], [5.27, 12.59, 44.11], [0.95, 10.75, 44.11], [3.61, 10.75, 44.11], [2.57, 10.75, 42.36], [1.59, 12.58, 42.36], [4.22, 12.58, 42.36], [5.27, 12.59, 40.62], [0.95, 10.75, 40.62], [3.61, 10.75, 40.62], [2.57, 10.75, 38.87], [1.59, 12.58, 38.87], [4.22, 12.58, 38.87], [5.27, 12.59, 37.12], [0.95, 10.75, 37.13], [3.61, 10.75, 37.12], [2.6, 10.7, 35.42], [1.58, 12.54, 35.45], [4.17, 12.54, 35.33], [4.85, 12.59, 33.41], [0.68, 10.8, 33.47], [3.41, 10.56, 33.44], [2.11, 10.97, 31.95], [0.88, 12.61, 31.72], [3.44, 12.63, 31.94], [2.04, 14.42, 49.14], [0.93, 16.26, 49.46], [3.37, 16.26, 49.41], [4.76, 16.26, 47.94], [0.62, 14.42, 47.68], [3.34, 14.42, 47.63], [2.5, 14.43, 45.74], [1.62, 16.26, 45.72], [4.25, 16.25, 45.9], [5.27, 16.26, 44.11], [0.95, 14.42, 44.11], [3.61, 14.42, 44.11], [2.57, 14.42, 42.36], [1.59, 16.25, 42.36], [4.22, 16.25, 42.36], [5.27, 16.26, 40.62], [0.95, 14.42, 40.62], [3.61, 14.42, 40.62], [2.57, 14.42, 38.87], [1.59, 16.25, 38.87], [4.22, 16.25, 38.87], [5.27, 16.26, 37.12], [0.95, 14.42, 37.13], [3.61, 14.42, 37.12], [2.43, 14.37, 35.48], [1.61, 16.25, 35.5], [4.24, 16.38, 35.33], [4.58, 16.26, 33.3], [0.63, 14.36, 33.62], [3.33, 14.52, 33.62], [2.06, 14.37, 32.01], [0.77, 16.06, 31.82], [3.28, 16.17, 31.64], [2.04, 18.1, 49.14], [0.93, 1.57, 49.46], [3.37, 1.57, 49.41], [4.76, 1.57, 47.94], [0.62, 18.09, 47.68], [3.34, 18.09, 47.63], [2.5, 18.1, 45.74], [1.62, 1.57, 45.72], [4.25, 1.57, 45.9], [5.27, 1.57, 44.11], [0.95, 18.09, 44.11], [3.61, 18.1, 44.11], [2.57, 18.09, 42.36], [1.59, 1.57, 42.36], [4.22, 1.56, 42.36], [5.27, 1.57, 40.62], [0.95, 18.09, 40.62], [3.61, 18.1, 40.62], [2.57, 18.09, 38.87], [1.59, 1.57, 38.87], [4.22, 1.56, 38.87], [5.27, 1.57, 37.12], [0.95, 18.09, 37.13], [3.61, 18.1, 37.12], [2.56, 18.03, 35.45], [1.57, 1.51, 35.36], [4.23, 1.51, 35.29], [5.16, 1.79, 33.34], [0.38, 18.09, 33.29], [3.13, 17.92, 33.47], [1.83, 17.83, 31.93], [1.65, 1.6, 31.93], [4.23, 2.32, 31.65]], "relaxed_positions_A": [[0.01, 0.01, 6.54], [2.66, 1.54, 7.7], [0.01, 3.07, 8.78], [2.65, 1.53, 10.93], [0.0, 3.06, 12.0], [0.0, 0.0, 13.08], [0.0, 3.06, 15.24], [0.0, 0.0, 16.33], [2.65, 1.53, 17.41], [0.0, 0.0, 19.57], [2.65, 1.53, 20.65], [0.0, 3.06, 21.74], [2.65, 1.53, 23.9], [0.0, 3.06, 24.98], [0.1, 0.09, 26.11], [0.22, 3.04, 29.57], [0.58, 18.15, 29.41], [3.12, 1.42, 29.34], [2.66, 4.6, 6.54], [0.01, 6.13, 7.7], [2.66, 7.66, 8.78], [0.0, 6.12, 10.93], [2.65, 7.65, 12.0], [2.65, 4.59, 13.08], [2.65, 7.65, 15.24], [2.65, 4.59, 16.33], [5.3, 6.12, 17.41], [2.65, 4.59, 19.57], [0.0, 6.12, 20.65], [2.65, 7.65, 21.74], [0.0, 6.12, 23.9], [2.65, 7.65, 24.98], [2.66, 4.45, 26.16], [2.66, 7.76, 28.15], [2.74, 4.61, 29.39], [5.21, 6.37, 30.11], [0.01, 9.19, 6.54], [2.66, 10.72, 7.7], [0.01, 12.25, 8.78], [2.65, 10.71, 10.93], [0.0, 12.24, 12.0], [0.0, 9.18, 13.08], [0.0, 12.24, 15.24], [0.0, 9.18, 16.33], [2.65, 10.71, 17.41], [0.0, 9.18, 19.57], [2.65, 10.71, 20.65], [0.0, 12.24, 21.74], [2.65, 10.71, 23.9], [0.0, 12.24, 24.98], [0.06, 9.3, 25.98], [4.93, 12.41, 28.03], [2.2, 10.91, 29.12], [4.83, 10.24, 30.26], [2.66, 13.78, 6.54], [0.01, 15.31, 7.7], [2.66, 16.84, 8.78], [0.0, 15.3, 10.93], [2.65, 16.83, 12.0], [2.65, 13.77, 13.08], [2.65, 16.83, 15.24], [2.65, 13.77, 16.33], [5.3, 15.3, 17.41], [2.65, 13.77, 19.57], [0.0, 15.3, 20.65], [2.65, 16.83, 21.74], [0.0, 15.3, 23.9], [2.65, 16.83, 24.98], [2.54, 13.7, 25.99], [2.73, 16.5, 28.11], [2.24, 13.56, 29.3], [4.87, 15.16, 29.83], [2.04, 3.41, 49.11], [0.93, 5.25, 49.43], [3.37, 5.25, 49.39], [4.76, 5.25, 47.91], [0.62, 3.41, 47.66], [3.34, 3.41, 47.6], [2.5, 3.42, 45.71], [1.62, 5.25, 45.69], [4.25, 5.24, 45.88], [5.27, 5.25, 44.08], [0.95, 3.41, 44.08], [3.61, 3.41, 44.08], [2.57, 3.41, 42.34], [1.59, 5.24, 42.34], [4.22, 5.24, 42.34], [5.27, 5.25, 40.59], [0.95, 3.41, 40.59], [3.61, 3.41, 40.59], [2.57, 3.41, 38.85], [1.59, 5.24, 38.85], [4.22, 5.24, 38.84], [5.27, 5.25, 37.1], [0.95, 3.41, 37.1], [3.61, 3.41, 37.1], [2.54, 3.3, 35.41], [1.58, 5.18, 35.39], [4.24, 5.37, 35.37], [5.25, 5.24, 33.59], [1.06, 3.45, 33.59], [3.72, 3.46, 33.75], [2.63, 3.59, 32.04], [1.37, 5.36, 31.93], [3.89, 5.4, 32.1], [2.04, 7.09, 49.11], [0.93, 8.92, 49.43], [3.37, 8.92, 49.39], [4.76, 8.92, 47.91], [0.62, 7.08, 47.66], [3.34, 7.08, 47.6], [2.5, 7.09, 45.71], [1.62, 8.92, 45.69], [4.25, 8.92, 45.88], [5.27, 8.92, 44.08], [0.95, 7.08, 44.08], [3.61, 7.09, 44.08], [2.57, 7.08, 42.34], [1.59, 8.92, 42.34], [4.22, 8.91, 42.34], [5.27, 8.92, 40.59], [0.95, 7.08, 40.59], [3.61, 7.09, 40.59], [2.57, 7.08, 38.85], [1.59, 8.92, 38.85], [4.22, 8.91, 38.84], [5.27, 8.92, 37.1], [0.95, 7.08, 37.1], [3.61, 7.09, 37.1], [2.45, 7.02, 35.49], [1.68, 8.92, 35.49], [4.37, 9.18, 35.33], [5.03, 8.87, 33.39], [0.88, 7.12, 33.72], [3.54, 7.35, 33.84], [2.49, 7.14, 32.21], [1.41, 8.93, 31.89], [4.07, 8.28, 31.6], [2.04, 10.76, 49.11], [0.93, 12.59, 49.43], [3.37, 12.59, 49.39], [4.76, 12.59, 47.91], [0.62, 10.76, 47.66], [3.34, 10.75, 47.6], [2.5, 10.76, 45.71], [1.62, 12.59, 45.69], [4.25, 12.59, 45.88], [5.27, 12.59, 44.08], [0.95, 10.76, 44.08], [3.61, 10.76, 44.08], [2.57, 10.75, 42.34], [1.59, 12.59, 42.34], [4.22, 12.58, 42.34], [5.27, 12.59, 40.59], [0.95, 10.76, 40.59], [3.61, 10.76, 40.59], [2.57, 10.75, 38.85], [1.59, 12.59, 38.85], [4.22, 12.58, 38.84], [5.27, 12.59, 37.1], [0.95, 10.76, 37.1], [3.61, 10.76, 37.1], [2.6, 10.7, 35.39], [1.6, 12.54, 35.47], [4.18, 12.53, 35.3], [4.85, 12.63, 33.4], [0.68, 10.82, 33.48], [3.41, 10.54, 33.4], [2.07, 10.97, 31.94], [0.84, 12.63, 31.7], [3.4, 12.63, 31.95], [2.04, 14.43, 49.11], [0.93, 16.27, 49.43], [3.37, 16.26, 49.39], [4.76, 16.26, 47.91], [0.62, 14.43, 47.66], [3.34, 14.43, 47.6], [2.5, 14.43, 45.71], [1.62, 16.27, 45.69], [4.25, 16.26, 45.88], [5.27, 16.26, 44.08], [0.95, 14.43, 44.08], [3.61, 14.43, 44.08], [2.57, 14.43, 42.34], [1.59, 16.26, 42.34], [4.22, 16.26, 42.34], [5.27, 16.26, 40.59], [0.95, 14.43, 40.59], [3.61, 14.43, 40.59], [2.57, 14.43, 38.85], [1.59, 16.26, 38.85], [4.22, 16.26, 38.84], [5.27, 16.26, 37.1], [0.95, 14.43, 37.1], [3.61, 14.43, 37.1], [2.42, 14.38, 35.44], [1.61, 16.26, 35.48], [4.23, 16.41, 35.3], [4.56, 16.3, 33.28], [0.71, 14.33, 33.66], [3.38, 14.52, 33.6], [2.06, 14.37, 32.0], [0.74, 16.05, 31.84], [3.25, 16.19, 31.62], [2.04, 18.1, 49.11], [0.93, 1.58, 49.43], [3.37, 1.57, 49.39], [4.76, 1.58, 47.91], [0.62, 18.1, 47.66], [3.34, 18.1, 47.6], [2.5, 18.11, 45.71], [1.62, 1.58, 45.69], [4.25, 1.57, 45.88], [5.27, 1.58, 44.08], [0.95, 18.1, 44.08], [3.61, 18.1, 44.08], [2.57, 18.1, 42.34], [1.59, 1.57, 42.34], [4.22, 1.57, 42.34], [5.27, 1.58, 40.59], [0.95, 18.1, 40.59], [3.61, 18.1, 40.59], [2.57, 18.1, 38.85], [1.59, 1.57, 38.85], [4.22, 1.57, 38.84], [5.27, 1.58, 37.1], [0.95, 18.1, 37.1], [3.61, 18.1, 37.1], [2.56, 18.04, 35.42], [1.58, 1.52, 35.34], [4.24, 1.51, 35.27], [5.17, 1.79, 33.32], [0.4, 18.11, 33.29], [3.13, 17.95, 33.44], [1.81, 17.84, 31.89], [1.62, 1.62, 31.86], [4.2, 2.28, 31.63]], "largest_force_eV_per_A": 0.073}, "notes_on_the_results": {"warnings": ["The joined cell has rearranged, moving an atom of Pt in K₂Pt by 2.8 Å, and another search could end elsewhere."]}, "run_times": ["structure search with the learned potential PET-MAD and D3 (237 atoms): 1,189 s on 16 vCPUs (AMD EPYC).", "r²SCAN+rVV10 potentials and edges of a bulk crystal in our DFT code, 2 runs (3 to 6 atoms): 4 to 7 s each on 16 vCPUs (AMD EPYC).", "HSE06 band edges of a bulk crystal in our DFT code, 2 runs (3 to 6 atoms): 7 s each on 16 vCPUs (AMD EPYC).", "r²SCAN+rVV10 relaxation of a slab in our DFT code (237 atoms): 1,175 s on 60 vCPUs (AMD EPYC).", "r²SCAN+rVV10 single point of a slab in our DFT code (237 atoms): 285 s on 60 vCPUs (AMD EPYC).", "r²SCAN+rVV10 relaxation of a slab in our DFT code, 2 runs (72 to 165 atoms): 311 to 383 s each on 16 vCPUs (Intel Xeon).", "r²SCAN+rVV10 single point of a slab in our DFT code, 2 runs (72 to 165 atoms): 90 to 247 s each on 16 vCPUs (Intel Xeon)."]}